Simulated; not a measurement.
{"formula": "Y6Ir5Pd", "space_group": "Immm", "property": "orbital make-up of the electronic states", "method": {"name": "r²SCAN, with Löwdin's projections of the states", "program": "our DFT code", "known_error": "In our tests on 61 crystals, our DFT code and VASP agreed within 0.05 eV on a centre and 1 point on a share nine times in ten, but another choice of orbitals often changes a share by 10 to 60% of itself, and typically moves a centre by 0.1 eV, or by 0.3 for an early metal's d and 0.7 for a metal's p."}, "notes": ["Our DFT code projects the states on free atoms' orbitals, made orthogonal by Löwdin's method, and our own script averages over energy, so counts and shares are approximate.", "A shell's centre is the mean energy of the middle 80% of its filled states, over all its element's atoms, and its marks are the means around their 10% and 90% points. Its count includes its share of the bonds, so a formally empty shell has one too.", "Energies are from the Fermi level, and states are counted down to −12 eV, or −17 for Y 4d. A shell may have gaps between its marks, so its centre is a mean and needn't be a level. Weight in a distant band can pull a mark far out, and the centre too.", "Densities of states are of both spins, and are converged to about 5%, except beside narrow peaks and in dips. Those at the Fermi level are averaged over about 0.1 eV, so beside a steep edge they take in its tail.", "The rest of the states lies in shells that aren't named, such as most elements' outer s, or in no orbital, as between the atoms. Most metals' empty p shells aren't projected on, so their neighbours' counts and shares take in part of that weight.", "The d shell of Y is wide enough to take in part of the neighbours' states, so its weight in the filled states and at the Fermi level can be too high.", "These states are calculated without spin–orbit coupling, which would split Ir 5d."], "values": {"filled_shells": {"Y 4d": {"electrons_per_atom": 2.1, "centre_eV": -2.83, "lower_mark_eV": -4.5, "upper_mark_eV": -0.9}, "Ir 5d": {"electrons_per_atom": 8.1, "centre_eV": -2.54, "lower_mark_eV": -3.8, "upper_mark_eV": -1.4}, "Pd 4d": {"electrons_per_atom": 9.3, "centre_eV": -3.35, "lower_mark_eV": -4.1, "upper_mark_eV": -2.0}}, "states_at_the_fermi_level_per_eV_per_atom": 0.36, "mean_states_per_eV_per_atom_in_ranges_from_the_fermi_level": {"−1.5 to 0 eV": 0.44, "−0.3 to 0 eV": 0.34, "0 to 0.3 eV": 0.44, "0 to 1.5 eV": 0.56}, "shares_at_the_fermi_level_percent": {"Ir 5d": 41, "Y 4d": 33, "Pd 4d": 5, "the rest": 22}, "states_at_the_fermi_level_per_eV_per_atom_of_its_element": {"Y 4d": 0.24, "Ir 5d": 0.35, "Pd 4d": 0.2}}, "structure": {"cell": {"a": 4.885, "b": 6.745, "c": 14.66}, "sites": [["Y", "4g", 0, 0.2469, 0], ["Y", "8l", 0, 0.2514, 0.3318], ["Ir", "2b", 0, 0.5, 0.5], ["Ir", "4i", 0, 0, 0.1661], ["Ir", "4j", 0.5, 0, 0.3341], ["Pd", "2c", 0.5, 0.5, 0]], "relaxed_in": "r²SCAN", "starting_structure": "a guess, made by putting other elements into another crystal's structure, and relaxing or resizing it with learned potentials"}, "ground_state": {"method": "r²SCAN", "program": "our DFT code", "energy_above_hull_meV_per_atom": 0, "magnetic_order": "none"}, "notes_on_the_results": {"notes": ["Within 1.5 eV of the Fermi level the density of states, per eV and atom and averaged over about 0.1 eV, is highest (0.83) at the lower end of that range. Within 1.5 eV of the Fermi level it is lowest (0.33) at −0.30 eV."]}, "run_times": {"this_property": ["Our DFT code, r²SCAN single point with density of states (12 atoms, 8×8×8 k-mesh, 14×14×14 k-mesh for the density of states): 71 s on 16 vCPUs (AMD EPYC)."]}}